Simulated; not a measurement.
{"formula": "GaGeAt", "space_group": "Cmcm", "property": "band gap", "method": {"name": "HSE06, without phonons or spin–orbit coupling, but for the values that name the coupling", "program": "dft", "known_error": "In our tests on 31 oxides and halides of Zn, Cd, Ga, In, Ge, Sn or Sb, HSE06's gap was nearly always narrower than the measured one, by 0.55 eV on average."}, "notes": ["The change that spin–orbit coupling makes to the gap is from HSE06 made self-consistent with it.", "Coordinates of k are in the reciprocal axes of the conventional cell.", "The remaining notes are on the crystal's structure and ground state.", "Nearly all the compounds of At from which the hull is built are copies of like elements' compounds, so a missing competing phase is likelier than usual.", "Spin–orbit coupling, left out unless a result names it, is strong in At. In our r²SCAN tests it raised four astatides' formation energies by 0.2 eV per At atom, lowered KAtF₄'s by as much, and narrowed the astatides' gaps by up to 0.9 eV.", "The ground state's two gaps alone don't show whether spin–orbit coupling has inverted the bands."], "caution": "Some of these results are doubtful; see the notes after them.", "values": {"band_gap_eV": 0.37, "gap_type": "direct", "valence_top_at": "zone-boundary point k = (0, 1, 0)", "conduction_bottom_at": "zone-boundary point k = (0, 1, 0)", "least_direct_gap_eV": 0.37, "band_gap_with_spin_orbit_eV": 0.18, "least_direct_gap_with_spin_orbit_eV": 0.18}, "structure": {"cell": {"a": 4.273, "b": 21.434, "c": 4.077}, "sites": [["Ga", "4c", 0, 0.0885, 0.25], ["Ge", "4c", 0, 0.5333, 0.25], ["At", "4c", 0, 0.8215, 0.25]], "relaxed_in": "r²SCAN+rVV10", "starting_structure": "a guess, made by putting other elements into another crystal's structure, with its cell estimated from like compounds, by learned potentials and a fit to DFT's volumes"}, "ground_state": {"method": "r²SCAN+rVV10", "program": "dft", "energy_above_hull_meV_per_atom": 0, "band_gap_eV": 0.05, "band_gap_with_spin_orbit_eV": 0.07, "magnetic_order": "none"}, "notes_on_the_results": {"notes": ["In so narrow a gap the coupling may have inverted the bands, which this calculation doesn't check."]}, "run_times": {"this_property": ["HSE06 single point with band energies, 5 runs (6 atoms): from 17 s (60 k-points, bands at 3 k-points) to 46 s (100 k-points, bands at 4 k-points) on 16 vCPUs (Intel Xeon), summing to 3.0 min.", "HSE06+SOC single point with band energies, 3 runs (6 atoms, 60 k-points): from 5.2 min (bands at 1 k-point) to 6.4 min (bands at 4 k-points) on 16 vCPUs (Intel Xeon), summing to 18 min.", "Together these used 5.6 vCPU-hours."]}}